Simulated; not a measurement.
{"property": "wetting of a surface by a metal: the energies of its first pseudomorphic layers", "metal": "Ir", "substrate": "Ag(100)", "series": ["Whole layers on Ag(100), by the metal", "Whole layers of Ir, by the substrate"], "slab": "The slab was cut from the bulk crystal, and its lowest 2 atoms are held. Its cell has 9 atoms.", "method": "Plane-wave PAW DFT, with a dipole correction, a 17×17 k-mesh and 0.15 eV of Gaussian smearing, from which the energies are extrapolated to none. r²SCAN+rVV10 (cutoff 570 eV) chose the structures. PBEsol (420 eV), rev-vdW-DF2 (420 eV) and RPBE (420 eV) relaxed those again wherever they give a value, with no wider search. Each of these has its own lattice constant. In the DFT code each final energy had a search for lower electronic states with collinear spins, which doesn't try every magnetic order. There is no spin–orbit, zero-point or thermal term, and no vibrations were calculated. The free atom is in each method's lowest state, which needn't be the real atom's.", "search": "Each layer has one atom in the face's smallest cell. It was relaxed from each deep hollow of the best stack so far. Each method then relaxed the best again from a shifted start with no symmetry, while the other places may be saddles. The buried layer began as the first, with its atom and the substrate's top one swapped. The face's smallest cell allows nothing with a longer period, such as a slightly denser or looser layer, a dislocation, a ripple, or an alloy or antiferromagnetic order within a layer, any of which could lie lower. The clean face is unreconstructed too, which favours wetting where the real one reconstructs.", "definitions": "A layer's energy is the best stack's with it less the best without it, for each atom, over the unstrained bulk metal. If the first is negative, a whole layer is lower than large islands on this bare surface, so the metal wets it in equilibrium. If it's positive, this pseudomorphic layer alone doesn't wet.", "known_errors": "This method missed our own mark against measurements. In r²SCAN+rVV10 the first layer's sign gave the observed growth in 29 of 35 pairs, and wrongly said 'wets' in 1 and 'does not wet' in 5, while guessing that metals alone are wetted gets 29. Most of the latter misses are cobalt's. Real growth needn't be in equilibrium, and no nitride or carbide was among those pairs. On twelve of their own faces, metals' layers, which should be zero, were within 0.04 eV of it (about 1% of their cohesive energies). The smallest cell can hold a layer that isn't stable. Growing a stack layer by layer can miss a lower one. ", "layers'_energies_over_the_bulk_metal_eV": {"layer 1": {"r²SCAN+rVV10": 2.03, "PBEsol": 2.07, "rev-vdW-DF2": 2.02, "RPBE": 2.08}, "layer 2": {"r²SCAN+rVV10": -0.28, "PBEsol": -0.4, "rev-vdW-DF2": -0.35, "RPBE": -0.31}, "layer 3": {"r²SCAN+rVV10": 0.28, "PBEsol": 0.22, "rev-vdW-DF2": 0.24, "RPBE": 0.34}}, "agreement_on_the_sign": {"layer 1": "all 4 methods agree", "layer 2": "all 4 methods agree", "layer 3": "all 4 methods agree"}, "first_layer's_change_of_the_surface_energy_J_per_m2": {"r²SCAN+rVV10": 3.92, "PBEsol": 4.04, "rev-vdW-DF2": 3.84, "RPBE": 3.76}, "first_layer's_binding_against_free_atoms_eV": {"r²SCAN+rVV10": 5.55, "PBEsol": 6.3, "rev-vdW-DF2": 5.69, "RPBE": 4.45}, "first_layer_buried_under_the_substrate's_top_layer_over_lying_on_it_eV": {"r²SCAN+rVV10": -0.68, "PBEsol": -0.75, "rev-vdW-DF2": -0.71, "RPBE": -0.72}, "free_atom's_unpaired_electrons": {"r²SCAN+rVV10": 3.0, "PBEsol": 3.0, "rev-vdW-DF2": 3.0, "RPBE": 3.0}, "bulk_metal_cohesive_energy_eV": {"r²SCAN+rVV10": 7.58, "PBEsol": 8.38, "rev-vdW-DF2": 7.71, "RPBE": 6.53}, "in_r²SCAN+rVV10": {"surface_cell_ang": [[2.883, 0.0], [0.0, 2.883]], "bulk_metal": "fcc, with a = 3.834 Å", "principal_strains_of_the_layers_percent": {"against its own fcc (100)": [6.3, 6.3]}, "clean_slab": {"work_function_eV": 4.29}, "with 1 layer": {"neighbours_beneath_from_the_first_layer_up": ["4 Ag at 2.82 Å, and straight above Ag at a depth of 3.98 Å"], "bader_charges_from_the_first_layer_up_e": [-0.14], "Hirshfeld_moments_from_the_first_layer_up_muB": [1.27], "top_layer's_d_band_centre_within_-10_to_8_eV_of_the_Fermi_level_eV": -1.41, "work_function_eV": 5.77, "atoms_ang": ["Ag 0.000 0.000 2.000", "Ag 1.441 1.441 4.038", "Ag 0.000 0.000 6.086", "Ag 1.441 1.441 8.131", "Ag 0.000 0.000 10.172", "Ag 1.441 1.441 12.213", "Ag 0.000 0.000 14.253", "Ag 1.441 1.441 16.290", "Ag 0.000 0.000 18.328", "Ir 1.441 1.441 20.274"]}, "with 2 layers": {"neighbours_beneath_from_the_first_layer_up": ["4 Ag at 2.88 Å, and straight above Ag at a depth of 4.07 Å", "4 Ir at 2.59 Å, and straight above Ag at a depth of 3.62 Å"], "bader_charges_from_the_first_layer_up_e": [-0.05, -0.03], "Hirshfeld_moments_from_the_first_layer_up_muB": [0.09, 0.28], "top_layer's_d_band_centre_within_-10_to_8_eV_of_the_Fermi_level_eV": -2.13, "work_function_eV": 5.89, "atoms_ang": ["Ag 0.000 0.000 2.000", "Ag 1.441 1.441 4.038", "Ag 0.000 0.000 6.090", "Ag 1.441 1.441 8.140", "Ag 0.000 0.000 10.188", "Ag 1.441 1.441 12.233", "Ag 0.000 0.000 14.280", "Ag 1.441 1.441 16.320", "Ag 0.000 0.000 18.360", "Ir 1.441 1.441 20.393", "Ir 2.883 2.883 21.984"]}, "with 3 layers": {"neighbours_beneath_from_the_first_layer_up": ["4 Ag at 2.85 Å, and straight above Ag at a depth of 4.01 Å", "4 Ir at 2.68 Å, and straight above Ag at a depth of 3.73 Å", "4 Ir at 2.65 Å, and straight above Ir at a depth of 3.43 Å"], "bader_charges_from_the_first_layer_up_e": [-0.15, 0.15, -0.09], "Hirshfeld_moments_from_the_first_layer_up_muB": [0.0, 0.0, 0.0], "top_layer's_d_band_centre_within_-10_to_8_eV_of_the_Fermi_level_eV": -1.77, "work_function_eV": 5.5, "atoms_ang": ["Ag 0.000 0.000 2.000", "Ag 1.441 1.441 4.038", "Ag 0.000 0.000 6.084", "Ag 1.442 1.442 8.127", "Ag 0.000 0.000 10.167", "Ag 1.442 1.442 12.207", "Ag 0.001 0.001 14.247", "Ag 1.442 1.442 16.281", "Ag 0.001 0.001 18.300", "Ir 1.442 1.442 20.296", "Ir 2.883 2.883 22.033", "Ir 4.325 4.325 23.728"]}, "with the buried layer": {"top_atoms_ang": ["Ag 0.000 0.000 14.252", "Ag 1.441 1.441 16.281", "Ir 0.000 0.000 18.231", "Ag 1.441 1.441 20.137"]}}, "run_times": ["r²SCAN+rVV10 relaxation of a bulk metal in the DFT code, 2 runs (1 atoms): 8 to 12 s each on 8 vCPUs (AMD EPYC).", "r²SCAN+rVV10 relaxation of a clean slab (9 atoms): 79 s on 16 vCPUs (AMD EPYC).", "r²SCAN+rVV10 relaxation of whole layers, with the search for lower states, in the DFT code, 4 runs (10 to 12 atoms): 356 to 549 s each on 8 vCPUs (AMD EPYC).", "r²SCAN+rVV10 relaxation of whole layers from a shifted start, with no symmetry, in the DFT code, 8 runs (10 to 12 atoms): 100 to 446 s each on 8 vCPUs (AMD EPYC).", "PBEsol relaxation of a bulk metal in the DFT code, 2 runs (1 atoms): 8 s each on 8 vCPUs (AMD EPYC).", "PBEsol relaxation of a clean slab (9 atoms): 8 s on 16 vCPUs (AMD EPYC).", "PBEsol relaxation of whole layers, with the search for lower states, in the DFT code, 4 runs (10 to 12 atoms): 80 to 138 s each on 8 vCPUs (AMD EPYC).", "PBEsol relaxation of whole layers from a shifted start, with no symmetry, in the DFT code, 4 runs (10 to 12 atoms): 40 to 73 s each on 8 vCPUs (AMD EPYC).", "rev-vdW-DF2 relaxation of a bulk metal in the DFT code, 2 runs (1 atoms): 6 to 7 s each on 8 vCPUs (AMD EPYC).", "rev-vdW-DF2 relaxation of a clean slab (9 atoms): 9 s on 16 vCPUs (AMD EPYC).", "rev-vdW-DF2 relaxation of whole layers, with the search for lower states, in the DFT code, 4 runs (10 to 12 atoms): 84 to 126 s each on 8 vCPUs (AMD EPYC).", "rev-vdW-DF2 relaxation of whole layers from a shifted start, with no symmetry, in the DFT code, 4 runs (10 to 12 atoms): 54 to 94 s each on 8 vCPUs (AMD EPYC).", "RPBE relaxation of a bulk metal in the DFT code, 2 runs (1 atoms): 8 to 9 s each on 8 vCPUs (AMD EPYC).", "RPBE relaxation of a clean slab (9 atoms): 9 s on 16 vCPUs (AMD EPYC).", "RPBE relaxation of whole layers, with the search for lower states, in the DFT code, 4 runs (10 to 12 atoms): 81 to 157 s each on 8 vCPUs (AMD EPYC).", "RPBE relaxation of whole layers from a shifted start, with no symmetry, in the DFT code, 4 runs (10 to 12 atoms): 68 to 99 s each on 8 vCPUs (AMD EPYC).", "r²SCAN+rVV10 single point of a clean slab, with the search for lower states, in the DFT code (9 atoms): 87 s on 16 vCPUs (AMD EPYC).", "r²SCAN+rVV10 states of a free atom in the DFT code (1 atoms): 242 s on 8 vCPUs (AMD EPYC).", "PBEsol single point of a clean slab, with the search for lower states, in the DFT code (9 atoms): 35 s on 16 vCPUs (AMD EPYC).", "PBEsol states of a free atom in the DFT code (1 atoms): 30 s on 8 vCPUs (AMD EPYC).", "rev-vdW-DF2 single point of a clean slab, with the search for lower states, in the DFT code (9 atoms): 39 s on 16 vCPUs (AMD EPYC).", "rev-vdW-DF2 states of a free atom in the DFT code (1 atoms): 164 s on 8 vCPUs (AMD EPYC).", "RPBE single point of a clean slab, with the search for lower states, in the DFT code (9 atoms): 39 s on 16 vCPUs (AMD EPYC).", "RPBE states of a free atom in the DFT code (1 atoms): 49 s on 8 vCPUs (AMD EPYC)."]}